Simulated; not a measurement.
{"subject": "Diffusion of C along the Σ9 (221)[1-10] symmetric tilt boundary of Ag (fcc)", "series": ["Solutes and the host's own atoms diffusing along the Σ9 (221)[1-10] symmetric tilt boundary of Ag (fcc), in which the moving element changes", "Diffusion of C along grain boundaries of Ag (fcc), in which the boundary changes", "Diffusion of C along the Σ9 (221)[1-10] symmetric tilt boundary of metals, in which the host changes"], "method": "Plane-wave PAW r²SCAN, at a cutoff of 420 eV, with no spin–orbit coupling, zero-point energy, tunnelling or entropy. The periodic cell has 120 sites and one defect, 8.7 Å from its images. Its size is fixed, as are the atoms at its second boundary, 14.0 Å away. The perfect crystal's cell has 108 sites, and meshes that are about as dense. A learned potential proposed the defect's forms and the hops between them, some of several atoms at once, within about 4.5 Å of the boundary. An optimiser of ours then relaxed on r²SCAN's forces the forms that might be lowest, and the forms and saddles of the lowest routes, aiming at 0.03 eV/Å, on 5 k-points and with a Gaussian smearing of 0.25 eV. Those runs had no spin. Hops in which atoms pass from site to site in a ring round the cell were left out. Each relaxed hop was traced from end to end, in steps that move no atom by more than about 1 Å, so a short one may have no points but its ends and its top. No frequencies were calculated. Each energy is a single point on 28 k-points, with a search for lower electronic states, extrapolated from a smearing of 0.15 eV. There the program solves a few k-points and interpolates to the rest, and the search's trials take a coarser mesh. The other methods are such single points on r²SCAN's deciding structures, on 28 k-points, scaled to their own volume of Ag: PBEsol (390 eV, lengths × 0.9869) and RPBE (390 eV, lengths × 1.0255). Lengths, charges and moments are r²SCAN's. A route is a chain of hops that carries C on without end, at least partly along the named direction, and its migration barrier is its highest point over that defect's lowest form. Each activation energy counts from the lowest state in its own cell, so where the boundary binds the mover it can have a higher one than the crystal and still carry more. An activation energy adds the cost of forming that defect from the lowest state of C in the same cell, with the host's atoms taken from or given to the perfect crystal. C was made to travel only as an interstitial.", "known_errors": "In random cases without a gap, a second search, twice as hard and on another potential, changed the easiest direction's value by 0.03 eV on average (2% of the mean value), and by over 0.1 eV in 4 of 32, and the other direction's by 0.02 eV on average (1% of the mean value), and by over 0.1 eV in 3 of 32. In tests, mostly of metals' grain boundaries, a new search in a cell of about twice the area changed the easiest direction's value by 0.15 eV on average (8% of the mean value), and by over 0.1 eV in 7 of 12, and the other direction's by 0.13 eV on average (6% of the mean value), and by over 0.1 eV in 3 of 11. One ordered boundary or interface at 0 K isn't a real one, which is more disordered and has many routes.", "lab_check": "This sort missed its lab check, of activation energies in metals. Differences between guests in one metal were off by 0.41 eV, or 148% of their measured size. Differences between metals' self-diffusion were off by 0.50 eV, or 54% of their measured size. Most guests' measurements are of the triple product, which includes segregation, and were compared with the route's top over the guest in the perfect crystal. The median of three of our higher-energy boundaries stood for a polycrystal. Each was taken in its easiest direction, though a real polycrystal needs the harder ones too.", "clean_boundary": {"method": "r²SCAN", "crystal": "fcc", "sigma": 9, "disorientation_deg": 38.94, "energy_J_m2": 0.464, "excess_volume_A": 0.3, "work_of_separation_J_m2": 1.58, "roomiest_hole_radius_A": 2.25, "roomiest_hole_radius_in_the_bulk_A": 2.05, "repeat_in_coincidence_cells": 1, "found_by": "A search of 3,319 trials on interatomic potentials, ranked by the learned PET-MAD, varied the grains' slide, the boundary's number of atoms and its repeat, at the crystal's composition. r²SCAN relaxed the lowest candidates, and this is the lowest of those that ended soundly, or the simplest that ties with it."}, "doubts": ["Some of these results are doubtful; see the notes after them."], "in_the_perfect_crystal": [{"defect": "C on a site", "searched": {"PET-MAD": {"starts": 5, "forms": 1}, "r²SCAN": {"forms": 1}}, "forms": [{"form": "A", "C": {"neighbours_A": {"Ag": [2.14, 2.14, 2.14, 2.14, 2.23]}, "next_atom_beyond_those_A": 3.48, "Voronoi_volume_A3": 14.0, "from_the_nearest_Ag_site_A": 1.94, "Bader_charge_e": -0.68}, "over_the_lowest_form_eV": {"r²SCAN": 0.0}}], "lowest_form_over_the_lowest_state_of_C_here_eV": {"r²SCAN": 0.81, "PBEsol": 0.91, "RPBE": 0.65}}, {"defect": "C as an interstitial", "searched": {"PET-MAD": {"starts": 23, "forms": 2, "paths": 8}, "r²SCAN": {"forms": 2, "paths": 1, "further_tops_looked_at": 2}}, "forms": [{"form": "A", "C": {"neighbours_A": {"Ag": [2.17, 2.17, 2.18, 2.18, 2.18, 2.18]}, "next_atom_beyond_those_A": 3.58, "Voronoi_volume_A3": 10.3, "Bader_charge_e": -0.75}, "over_the_lowest_form_eV": {"r²SCAN": 0.0}}, {"form": "B", "C": {"neighbours_A": {"Ag": [2.04, 2.05, 2.06, 2.06]}, "next_atom_beyond_those_A": 3.36, "Voronoi_volume_A3": 12.8, "Bader_charge_e": -0.62}, "over_the_lowest_form_eV": {"r²SCAN": 0.84}}], "lowest_form_over_the_lowest_state_of_C_here_eV": {"r²SCAN": 0.0, "PBEsol": 0.0, "RPBE": 0.0}, "main_hops": [{"hop": 1, "between_forms": ["A", "B"], "atoms_that_move_A": [["C", 1.74]], "C_at_the_top": {"neighbours_A": {"Ag": [2.04, 2.05, 2.06, 2.06]}, "next_atom_beyond_those_A": 3.36, "Voronoi_volume_A3": 12.8, "Bader_charge_e": -0.62}, "top": "Its higher end, as no barrier was found between the two.", "top_over_its_two_ends_eV": {"r²SCAN": [0.85, 0.01]}, "top_over_the_lowest_form_eV": {"r²SCAN": 0.85}}], "lowest_route_in_any_direction": {"hops_in_a_repeat": 2, "repeat_A": 2.9, "highest_hop": 1, "migration_barrier_eV": {"r²SCAN": 0.85, "PBEsol": 0.94, "RPBE": 0.71}}}], "at_the_boundary": [{"defect": "C on a site", "searched": {"PET-MAD": {"starts": 22, "forms": 7}, "r²SCAN": {"forms": 3}}, "forms": [{"form": "A", "C": {"height_A": 0.79, "neighbours_A": {"Ag": [2.29, 2.3, 2.36, 2.4, 2.43, 2.43, 2.47]}, "next_atom_beyond_those_A": 3.38, "Voronoi_volume_A3": 12.5, "from_the_nearest_Ag_site_A": 0.88, "Bader_charge_e": -0.75}, "host_atoms_well_off_their_sites": 2, "over_the_lowest_form_eV": {"r²SCAN": 0.0}}, {"form": "B", "C": {"height_A": 1.82, "neighbours_A": {"Ag": [2.2, 2.23, 2.26, 2.3, 2.36, 2.46]}, "next_atom_beyond_those_A": 3.06, "Voronoi_volume_A3": 12.5, "from_the_nearest_Ag_site_A": 1.13, "Bader_charge_e": -0.72}, "host_atoms_well_off_their_sites": 1, "over_the_lowest_form_eV": {"r²SCAN": 0.09}}], "lowest_form_over_the_lowest_state_of_C_here_eV": {"r²SCAN": 0.49, "PBEsol": 0.56, "RPBE": 0.41}}, {"defect": "C as an interstitial", "searched": {"PET-MAD": {"starts": 70, "forms": 12, "paths": 114}, "r²SCAN": {"forms": 2, "paths": 3, "further_tops_looked_at": 6}}, "forms": [{"form": "A", "C": {"height_A": 0.58, "neighbours_A": {"Ag": [2.25, 2.3, 2.31, 2.32, 2.32, 2.32]}, "next_atom_beyond_those_A": 2.94, "Voronoi_volume_A3": 12.3, "Bader_charge_e": -0.75}, "over_the_lowest_form_eV": {"r²SCAN": 0.0}}, {"form": "B", "C": {"height_A": 1.52, "neighbours_A": {"Ag": [2.16, 2.17, 2.28, 2.29, 2.3, 2.33]}, "next_atom_beyond_those_A": 3.25, "Voronoi_volume_A3": 11.8, "Bader_charge_e": -0.74}, "host_atoms_well_off_their_sites": 1, "over_the_lowest_form_eV": {"r²SCAN": 0.46}}], "lowest_form_over_the_lowest_state_of_C_here_eV": {"r²SCAN": 0.0, "PBEsol": 0.0, "RPBE": 0.0}, "main_hops": [{"hop": 1, "between_forms": ["A", "A"], "atoms_that_move_A": [["C", 2.89]], "C_at_the_top": {"height_A": 0.77, "neighbours_A": {"Ag": [2.16, 2.19, 2.28, 2.28, 2.46, 2.65]}, "next_atom_beyond_those_A": 2.92, "Voronoi_volume_A3": 13.3, "Bader_charge_e": -0.7}, "top_over_its_two_ends_eV": {"r²SCAN": [0.24, 0.24]}, "top_over_the_lowest_form_eV": {"r²SCAN": 0.24}}, {"hop": 2, "between_forms": ["A", "B"], "atoms_that_move_A": [["C", 2.92], ["Ag", 1.3]], "C_at_the_top": {"height_A": 0.96, "neighbours_A": {"Ag": [2.08, 2.1, 2.15, 2.15]}, "next_atom_beyond_those_A": 2.79, "Voronoi_volume_A3": 12.7, "Bader_charge_e": -0.69}, "top_over_its_two_ends_eV": {"r²SCAN": [0.74, 0.28]}, "top_over_the_lowest_form_eV": {"r²SCAN": 0.74}}, {"hop": 3, "between_forms": ["A", "B"], "atoms_that_move_A": [["C", 2.93], ["Ag", 1.37]], "C_at_the_top": {"height_A": 1.04, "neighbours_A": {"Ag": [2.12, 2.12, 2.18, 2.19, 2.43, 2.73]}, "next_atom_beyond_those_A": 3.21, "Voronoi_volume_A3": 12.5, "Bader_charge_e": -0.71}, "top_over_its_two_ends_eV": {"r²SCAN": [0.79, 0.33]}, "top_over_the_lowest_form_eV": {"r²SCAN": 0.79}}], "lowest_route_along_[1-10]": {"hops_in_a_repeat": 1, "repeat_A": {"[1-10]": 2.9, "[11-4]": 0.0}, "highest_hop": 1, "migration_barrier_eV": {"r²SCAN": 0.24, "PBEsol": 0.26, "RPBE": 0.18}}, "lowest_route_along_[11-4]": {"hops_in_a_repeat": 4, "repeat_A": {"[1-10]": 2.9, "[11-4]": 8.71}, "highest_hop": 3, "migration_barrier_eV": {"r²SCAN": 0.79, "PBEsol": 0.89, "RPBE": 0.59}}}], "result": {"in the perfect crystal": {"carried_in_r²SCAN_by": "C as an interstitial", "activation_energy_eV": {"r²SCAN": 0.85, "PBEsol": 0.94, "RPBE": 0.71}}, "along [1-10]": {"carried_in_r²SCAN_by": "C as an interstitial", "activation_energy_eV": {"r²SCAN": 0.24, "PBEsol": 0.26, "RPBE": 0.18}}, "along [11-4]": {"carried_in_r²SCAN_by": "C as an interstitial", "activation_energy_eV": {"r²SCAN": 0.79, "PBEsol": 0.89, "RPBE": 0.59}}, "segregation_energy_eV_negative_if_bound": {"r²SCAN": -0.31, "PBEsol": -0.41, "RPBE": -0.12}, "easiest_top_over_the_lowest_state_in_the_perfect_crystal_eV": {"r²SCAN": -0.07, "PBEsol": -0.15, "RPBE": 0.06}, "easiest_direction_less_the_perfect_crystal_eV": {"r²SCAN": -0.61, "PBEsol": -0.68, "RPBE": -0.53}, "agreement": "The methods agree on the sign. In r²SCAN, PBEsol and RPBE the activation energy is lower along the boundary. They span 0.15 eV, or 22% of the largest.", "with_the_segregation_energy_counted": {"about": "That difference plus the segregation energy is the change in the activation energy of the flux of C, while it's dilute and in equilibrium with the perfect crystal. A strongly bound one soon fills its sites, and then gains less.", "easiest_direction_less_the_perfect_crystal_eV": {"r²SCAN": -0.92, "PBEsol": -1.09, "RPBE": -0.65}, "agreement": "The methods agree on the sign. In r²SCAN, PBEsol and RPBE that flux has a lower activation energy along the boundary. They span 0.44 eV, or 40% of the largest."}, "log10_rates": {"about": "The common logarithm of (kT/h) exp(−E/kT), per second, with that activation energy as E. The prefactor is assumed, and entropies and correlation are left out, so it may be off by a few powers of ten.", "at_100_C": {"easiest direction": {"r²SCAN": 9.6, "PBEsol": 9.4, "RPBE": 10.5, "spread": 1.1}, "perfect crystal": {"r²SCAN": 1.4, "PBEsol": 0.2, "RPBE": 3.3, "spread": 3.1}}, "at_400_C": {"easiest direction": {"r²SCAN": 11.4, "PBEsol": 11.2, "RPBE": 11.8, "spread": 0.6}, "perfect crystal": {"r²SCAN": 6.8, "PBEsol": 6.1, "RPBE": 7.8, "spread": 1.7}}}}, "structures": {"of": "C as an interstitial, at the boundary, relaxed in r²SCAN", "cell_A": [[8.7081, 0.0, 0.0], [0.0, 8.7081, 0.0], [0.0, 0.0, 27.9773]], "boundary_at_z_A": 13.99, "symbols": "Ag Ag Ag Ag Ag Ag Ag Ag Ag Ag Ag Ag Ag Ag Ag Ag Ag Ag Ag Ag Ag Ag Ag Ag Ag Ag Ag Ag Ag Ag Ag Ag Ag Ag Ag Ag Ag Ag Ag Ag Ag Ag Ag Ag Ag Ag Ag Ag Ag Ag Ag Ag Ag Ag Ag Ag Ag Ag Ag Ag Ag Ag Ag Ag Ag Ag Ag Ag Ag Ag Ag Ag Ag Ag Ag Ag Ag Ag Ag Ag Ag Ag Ag Ag Ag Ag Ag Ag Ag Ag Ag Ag Ag Ag Ag Ag Ag Ag Ag Ag Ag Ag Ag Ag Ag Ag Ag Ag Ag Ag Ag Ag Ag Ag Ag Ag Ag Ag Ag Ag C", "lowest_form_A": [[1.45, 1.01, 0.62], [0.0, 3.36, 1.22], [1.45, 5.84, 1.8], [0.0, 1.49, 26.17], [1.45, 7.72, 26.75], [0.0, 5.37, 27.36], [4.35, 1.01, 0.62], [2.9, 3.36, 1.22], [4.35, 5.84, 1.8], [2.9, 1.49, 26.17], [4.35, 7.72, 26.75], [2.9, 5.37, 27.36], [7.26, 1.01, 0.62], [5.8, 3.36, 1.22], [7.26, 5.84, 1.8], [5.8, 1.49, 26.17], [7.26, 7.72, 26.75], [5.8, 5.37, 27.36], [-0.0, 8.2, 2.53], [1.45, 1.91, 3.29], [-0.0, 4.37, 3.9], [1.45, 6.77, 4.57], [-0.01, 0.46, 5.3], [1.44, 2.9, 5.96], [-0.01, 5.33, 6.62], [1.44, 7.72, 7.34], [-0.01, 1.43, 8.01], [1.44, 3.88, 8.68], [-0.01, 6.28, 9.39], [1.44, 8.66, 10.07], [-0.02, 2.42, 10.67], [1.44, 4.83, 11.43], [-0.04, 7.2, 12.22], [1.43, 1.01, 12.72], [-0.04, 3.32, 13.37], [1.46, 7.82, 14.66], [0.0, 5.39, 15.15], [1.44, 2.88, 15.79], [-0.01, 0.55, 16.56], [1.45, 6.82, 17.3], [-0.0, 4.37, 17.87], [1.45, 1.98, 18.6], [-0.0, 8.27, 19.31], [1.45, 5.82, 19.95], [-0.01, 3.4, 20.64], [1.45, 1.0, 21.35], [-0.0, 7.28, 22.02], [1.45, 4.84, 22.67], [0.0, 2.43, 23.4], [1.45, 0.02, 24.07], [-0.0, 6.28, 24.69], [1.45, 3.85, 25.45], [2.9, 8.2, 2.53], [4.35, 1.92, 3.28], [2.9, 4.37, 3.9], [4.35, 6.77, 4.58], [2.9, 0.46, 5.3], [4.35, 2.9, 5.96], [2.89, 5.33, 6.62], [4.34, 7.72, 7.34], [2.89, 1.43, 8.01], [4.34, 3.87, 8.66], [2.9, 6.28, 9.39], [4.33, 8.67, 10.09], [2.89, 2.42, 10.68], [4.36, 4.84, 11.42], [2.93, 7.2, 12.21], [4.33, 1.0, 12.74], [2.91, 3.33, 13.37], [4.38, 7.76, 14.63], [2.91, 5.39, 15.16], [4.35, 2.91, 15.8], [2.91, 0.56, 16.56], [4.35, 6.81, 17.28], [2.9, 4.37, 17.87], [4.35, 1.97, 18.59], [2.91, 8.27, 19.31], [4.35, 5.82, 19.95], [2.9, 3.4, 20.63], [4.36, 1.0, 21.35], [2.9, 7.28, 22.01], [4.35, 4.84, 22.67], [2.9, 2.44, 23.4], [4.35, 0.02, 24.07], [2.9, 6.28, 24.69], [4.35, 3.85, 25.45], [5.8, 8.2, 2.53], [7.26, 1.92, 3.29], [5.8, 4.37, 3.9], [7.25, 6.77, 4.58], [5.8, 0.46, 5.3], [7.25, 2.9, 5.96], [5.8, 5.32, 6.63], [7.24, 7.72, 7.34], [5.79, 1.42, 8.03], [7.25, 3.88, 8.66], [5.79, 6.28, 9.39], [7.26, 8.66, 10.09], [5.79, 2.43, 10.68], [7.22, 4.85, 11.42], [5.8, 7.23, 12.18], [7.24, 1.0, 12.74], [5.79, 3.34, 13.37], [7.23, 7.77, 14.63], [5.81, 5.38, 15.22], [7.25, 2.91, 15.8], [5.8, 0.55, 16.57], [7.26, 6.81, 17.28], [5.8, 4.37, 17.9], [7.25, 1.97, 18.6], [5.81, 8.26, 19.31], [7.26, 5.82, 19.96], [5.8, 3.4, 20.64], [7.26, 1.0, 21.35], [5.8, 7.28, 22.01], [7.26, 4.84, 22.67], [5.81, 2.44, 23.4], [7.26, 0.02, 24.08], [5.8, 6.28, 24.69], [7.26, 3.84, 25.45], [1.46, 5.89, 13.41]], "top_of_the_easiest_route_A": [[1.45, 1.01, 0.62], [0.0, 3.36, 1.22], [1.45, 5.84, 1.8], [0.0, 1.49, 26.17], [1.45, 7.72, 26.75], [0.0, 5.37, 27.36], [4.35, 1.01, 0.62], [2.9, 3.36, 1.22], [4.35, 5.84, 1.8], [2.9, 1.49, 26.17], [4.35, 7.72, 26.75], [2.9, 5.37, 27.36], [7.26, 1.01, 0.62], [5.8, 3.36, 1.22], [7.26, 5.84, 1.8], [5.8, 1.49, 26.17], [7.26, 7.72, 26.75], [5.8, 5.37, 27.36], [0.0, 8.21, 2.53], [1.45, 1.94, 3.29], [-0.0, 4.4, 3.9], [1.45, 6.8, 4.58], [-0.01, 0.5, 5.3], [1.45, 2.95, 5.96], [-0.0, 5.38, 6.64], [1.44, 7.78, 7.33], [-0.01, 1.52, 8.01], [1.45, 3.94, 8.7], [0.0, 6.34, 9.4], [1.44, 8.79, 10.04], [0.0, 2.51, 10.71], [1.45, 4.96, 11.5], [-0.03, 7.33, 12.12], [1.44, 1.06, 12.84], [-0.03, 3.38, 13.38], [1.41, 7.61, 14.56], [-0.04, 5.3, 15.29], [1.42, 2.79, 15.79], [-0.01, 0.44, 16.5], [1.43, 6.76, 17.31], [-0.01, 4.28, 17.92], [1.44, 1.87, 18.57], [-0.02, 8.21, 19.32], [1.44, 5.77, 19.98], [-0.01, 3.33, 20.63], [1.44, 0.95, 21.35], [-0.01, 7.24, 22.02], [1.44, 4.8, 22.67], [-0.0, 2.4, 23.4], [1.45, 0.0, 24.08], [-0.0, 6.26, 24.69], [1.45, 3.84, 25.45], [2.9, 8.21, 2.53], [4.35, 1.93, 3.28], [2.9, 4.39, 3.9], [4.35, 6.8, 4.58], [2.9, 0.5, 5.3], [4.35, 2.95, 5.96], [2.9, 5.37, 6.64], [4.35, 7.79, 7.33], [2.9, 1.52, 8.01], [4.35, 3.94, 8.7], [2.9, 6.36, 9.36], [4.36, 8.79, 10.04], [2.9, 2.47, 10.72], [4.38, 4.95, 11.47], [2.87, 7.43, 12.04], [4.36, 1.04, 12.85], [2.9, 3.37, 13.38], [4.33, 7.56, 14.54], [2.86, 5.27, 15.36], [4.35, 2.79, 15.8], [2.89, 0.44, 16.49], [4.34, 6.76, 17.3], [2.88, 4.28, 17.94], [4.34, 1.87, 18.57], [2.89, 8.21, 19.31], [4.34, 5.77, 19.98], [2.89, 3.33, 20.64], [4.35, 0.95, 21.35], [2.89, 7.24, 22.02], [4.35, 4.8, 22.67], [2.9, 2.4, 23.4], [4.35, 0.0, 24.08], [2.9, 6.26, 24.69], [4.35, 3.84, 25.45], [5.8, 8.21, 2.53], [7.25, 1.94, 3.28], [5.8, 4.4, 3.9], [7.26, 6.8, 4.58], [5.8, 0.5, 5.3], [7.25, 2.95, 5.96], [5.8, 5.37, 6.63], [7.26, 7.78, 7.34], [5.8, 1.51, 8.0], [7.25, 3.94, 8.68], [5.8, 6.34, 9.38], [7.25, 8.78, 10.05], [5.8, 2.5, 10.71], [7.26, 4.92, 11.44], [5.82, 7.33, 12.11], [7.25, 1.03, 12.79], [5.83, 3.38, 13.38], [7.23, 7.64, 14.57], [5.81, 5.29, 15.3], [7.24, 2.8, 15.8], [5.77, 0.43, 16.48], [7.24, 6.77, 17.3], [5.79, 4.28, 17.93], [7.24, 1.87, 18.55], [5.8, 8.21, 19.31], [7.24, 5.76, 19.96], [5.8, 3.33, 20.63], [7.25, 0.96, 21.35], [5.8, 7.24, 22.02], [7.25, 4.8, 22.67], [5.8, 2.41, 23.4], [7.25, 0.0, 24.08], [5.8, 6.26, 24.69], [7.25, 3.84, 25.45], [3.08, 5.63, 13.22]]}, "notes_on_the_results": {"doubts": ["For C as an interstitial, at the boundary: at its highest point along [11-4] the two sides have sheared by 0.8 Å, which one defect couldn't do to a wide boundary, so that barrier may depend on the cell's width."]}, "run_times": ["search for forms and paths on the learned potential PET-MAD, 12 runs (108 to 121 atoms): 2 to 394 s each on 8 vCPUs (AMD EPYC, Intel Xeon).", "search for forms and paths on the learned potential PET-MAD (121 atoms): 1,417 s on 16 vCPUs (AMD EPYC).", "force constants on the learned potential PET-MAD, from which DFT's optimiser starts, 7 runs (120 to 121 atoms): 33 to 69 s each on 8 vCPUs (AMD EPYC, Intel Xeon).", "r²SCAN relaxations of forms, paths and saddles in the DFT code, 8 runs (120 to 121 atoms): 9 to 49 s each on one H100.", "r²SCAN single point, with a search for lower electronic states, in the DFT code, 8 runs (108 to 121 atoms): 37 to 45 s each on one H100.", "PBEsol stresses of the perfect crystal, for its lattice, in the DFT code (1 atoms): 7 s on 16 vCPUs (AMD EPYC).", "PBEsol single point, with a search for lower electronic states, in the DFT code, 6 runs (120 to 121 atoms): 20 to 26 s each on one H100.", "RPBE stresses of the perfect crystal, for its lattice, in the DFT code (1 atoms): 5 s on 16 vCPUs (AMD EPYC).", "RPBE single point, with a search for lower electronic states, in the DFT code, 7 runs (108 to 121 atoms): 16 to 40 s each on one H100.", "r²SCAN relaxations of forms, paths and saddles in the DFT code, 5 runs (108 to 121 atoms): 162 to 834 s each on 8 vCPUs (AMD EPYC, AMD EPYC 9755).", "r²SCAN single point, with a search for lower electronic states, in the DFT code, 4 runs (109 to 120 atoms): 35 to 37 s each on one H200.", "PBEsol single point, with a search for lower electronic states, in the DFT code, 2 runs (108 atoms): 23 to 29 s each on one H200.", "RPBE single point, with a search for lower electronic states, in the DFT code (108 atoms): 17 s on one H200.", "PBEsol single point, with a search for lower electronic states, in the DFT code, 2 runs (109 atoms): 83 to 92 s each on 16 vCPUs (AMD EPYC).", "RPBE single point, with a search for lower electronic states, in the DFT code, 2 runs (109 atoms): 89 to 94 s each on 16 vCPUs (AMD EPYC).", "r²SCAN single point, with a search for lower electronic states, in the DFT code (108 atoms): 186 s on 16 vCPUs (AMD EPYC)."]}